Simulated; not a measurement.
{"material": "P4₂/mnm IrO₂(100) on F-43m BeSe(110)", "family": "metals on semiconductors and insulators", "design": {"substrate": "BeSe", "film": "IrO2", "fit": 1}, "method": "One abrupt interface between two stoichiometric slabs in vacuum, at 0 K, with the film strained to the substrate. Indices are on the axes of each space group's standard setting. Each crystal was relaxed beforehand in r²SCAN+rVV10 in VASP. The learned potential PET-MAD ranked its faces and endings, and with D3 chose the arrangement, and but for magnetic metals and some other magnets set the film's thinning and inner displacements and each slab's far face, which DFT holds as they are. r²SCAN+rVV10 in our DFT code (PAW, 480 eV, dipole correction) relaxed up to 6 Å on each side of the interface, and the same atoms of each slab alone, for up to three pairs of endings. The values are those of the pair with the highest work of separation less the cost of its two cuts, which is the potential's less what the bare slabs gain in DFT. Band edges are those of the unstrained bulk crystals in HSE06, plus any spin–orbit shift from r²SCAN in VASP, lined up by the atoms' potentials in each slab's middle, and followed to the interface along any field there.", "check_against_measurements": {"summary": "The barriers were compared with published measurements on 249 pairs, whatever face was measured and with a pair's two barriers related by its measured gap, and were 0.45 eV off for electrons and 0.53 for holes (root mean square), with the largest misses on wide gaps. Their differences between two substrates under one metal beat predicting none, though for electrons only narrowly without the gaps of over 5 eV, but those between two metals on one substrate didn't: they were 0.44 eV off against 0.38, though 70% of those measured at 0.2 eV or more had the right sign. The works were compared with those of 62 pairs, mostly from liquid drops on ceramics or glass and then raised by 28% (the median by which the solid metals' calculated surface energies exceed their liquids' measured surface tensions), and were 0.76 J/m² too high on average, most of all on nitrides, SiC and diamond, and their differences were worse than predicting none (1.04 against 0.54 J/m²). The dipole is unchecked. Where two metals' barriers were calculated to differ by 0.65 eV or more, the measured difference was typically a third of that, so a ranking of metals is the calculation's, and may not hold in real contacts. The 25 electron barriers that were calculated at 0.6 eV or less, with 1.5 eV or more for holes, were 0.5 eV too low on average. About a fifth of the library was added after this comparison: most of its magnets, ordered alloys and semimetals, every crystal of over 24 atoms, and those with Pr, Nd or a noble gas. Eleven electron barriers with those metals, seven of them Cr's, were then 0.77 eV off, or 0.43 without Cr on BN, which was 2.2 eV too low. Three more were stopped unfinished.", "properties": {"electron barrier": {"bar": "missed, with an error in a change of substrate of 0.63 eV, against a bar of 0.40 and 1.31 for predicting no change", "least_change_taken_as_resolved": "0.65 eV"}, "hole barrier": {"bar": "missed, with an error in a change of substrate of 0.80 eV, against a bar of 0.40 and 1.71 for predicting no change", "least_change_taken_as_resolved": "0.8 eV"}}, "failed": {"a barrier's change between two metals on one substrate": "an error of 0.44 eV, against a bar of 0.40 and 0.38 for predicting no change", "work of separation": "an error in a change of 1.04 J/m², against a bar of 0.45 and 0.54 for predicting no change"}}, "known_limit": "Against measurements of liquid metals on crystals with a gap, this method's works of separation did worse than predicting no change. They are those of ideal, clean faces, and can be many times the measured ones, above all on diamond, SiC and nitrides. Our DFT code often warns that a k-mesh, which is shifted off Γ, lacks the crystal's symmetry. For 107 bulk crystals with that warning, the HSE06 gaps were within 0.1 eV of VASP's. Its effect on the slabs is untested.", "warnings": ["Nothing tests how far the two crystals would react in time, or whether this interface could be grown. Other faces, endings or oxygen contents can give very different values."], "caution": "Some of these results are doubtful; see the notes after them.", "substrate": {"formula": "BeSe", "space_group": "F-43m", "lattice_lengths_A": [5.156, 5.156, 5.156], "face": "(110)", "cells_in_the_ending": 1, "outer_planes_before_relaxing": "BeSe, BeSe at 1.8 Å", "on_the_relaxed_bare_face": "each element's outermost atom lies at a depth of 0.0 Å for Se and 0.5 Å for Be", "hse06_gap_eV": 3.34, "r2scan_rvv10_gap_without_spin_orbit_coupling_eV": 3.06, "spin_orbit_coupling_included": true, "bare_ionisation_energy_eV": 6.39, "bare_electron_affinity_eV": 3.05}, "film": {"formula": "IrO2", "space_group": "P4_2/mnm", "lattice_lengths_A": [4.47, 4.47, 3.159], "face": "(100)", "cells_in_the_ending": 1, "outer_planes_before_relaxing": "O, Ir at 0.9 Å, O at 1.7 Å, O at 2.2 Å", "on_the_relaxed_bare_face": "each element's outermost atom lies at a depth of 0.0 Å for O and 0.9 Å for Ir", "note": "The lattice lengths are the unstrained crystal's, and the bare levels the strained film's.", "bare_work_function_eV": 6.16}, "fit": "4 cells of IrO₂(100) on 3 of BeSe(110), with [001] along [1-1-2], in 56.4 Å² and 132 atoms; the film is strained by −0.1% and −0.1% in the plane and +0.2% along its normal", "values": {"electron_barrier_eV": 2.28, "hole_barrier_eV": 1.06, "work_of_separation_J_per_m2": 1.69, "shortest_distance_across_A": 1.49, "interface_dipole_eV": 0.83}, "standard_errors": {}, "definitions": {"electron_barrier_eV": "The substrate's conduction edge less the Fermi level.", "hole_barrier_eV": "The Fermi level less the substrate's valence edge.", "work_of_separation_J_per_m2": "The energy to part the interface into two relaxed slabs, with the film still strained.", "shortest_distance_across_A": "The shortest distance between an atom of the substrate and one of the film.", "interface_dipole_eV": "How far joining raises the film's levels against the substrate's, from where a common vacuum level puts them."}, "search": ["the learned potential PET-MAD, with D3's dispersion, relaxed 32 placings, and has a work of separation of 1.51 J/m² for this one", "BeSe ends, before relaxing and in one cell of its face, in BeSe, BeSe at 1.8 Å", "IrO₂ ends, before relaxing and in one cell of its face, in O, Ir at 0.9 Å, O at 1.7 Å, O at 2.2 Å"], "other_endings": [], "bonding": "shortest distance across 1.49 Å (O–Be, the film's atom first); contacts within 1.17 times their covalent radii and 0.7 Å of both atoms' shortest: O–Be 5.3 per nm² at 1.49–1.52 Å, O–Se 1.8 per nm² at 1.86 Å, Ir–Se 3.5 per nm² at 2.49–2.57 Å", "structure": {"cell_A": [[3.645, 5.156, 0.0], [-7.291, 5.156, 0.0], [0.0, 0.0, 44.8]], "symbols": "Be Se Be Se Be Se Be Se Be Se Be Se Be Se Be Se Be Se Be Se Be Se Be Se Be Se Be Se Be Se Be Se Be Se Be Se Be Se Be Se Be Se Be Se Be Se Be Se Be Se Be Se Be Se Be Se Be Se Be Se O Ir O O Ir O O Ir O O Ir O O Ir O O Ir O O Ir O O Ir O O Ir O O Ir O O Ir O O Ir O O Ir O O Ir O O Ir O O Ir O O Ir O O Ir O O Ir O O Ir O O Ir O O Ir O O Ir O O Ir O", "substrate_atoms": 60, "positions_from_the_learned_potential_A": [[-1.82, 7.36, 7.48], [-3.64, 6.36, 6.94], [-3.64, 5.17, 8.81], [-5.47, 3.87, 8.88], [-1.82, 7.73, 10.71], [-3.64, 6.44, 10.68], [-3.65, 5.16, 12.51], [-5.47, 3.87, 12.51], [-1.82, 7.73, 14.33], [-3.65, 6.44, 14.33], [-3.65, 5.16, 16.15], [-5.47, 3.87, 16.15], [-1.82, 7.73, 17.97], [-3.65, 6.44, 17.97], [-3.63, 5.12, 19.72], [-5.47, 3.89, 19.79], [-1.71, 7.61, 21.53], [-3.58, 6.42, 21.47], [-3.69, 5.34, 23.39], [-5.5, 4.06, 23.02], [-5.47, 7.36, 7.48], [0.0, 1.21, 6.94], [0.0, 0.01, 8.81], [1.82, 3.87, 8.88], [-5.47, 7.73, 10.71], [0.0, 1.28, 10.68], [-7.29, 5.16, 12.51], [1.82, 3.87, 12.51], [1.82, 2.58, 14.33], [0.0, 1.29, 14.33], [0.0, 0.0, 16.15], [1.82, 3.87, 16.15], [-5.47, 7.73, 17.97], [0.0, 1.29, 17.97], [3.6, 5.18, 19.85], [1.82, 3.85, 19.81], [-5.38, 7.66, 21.57], [-0.11, 1.39, 21.69], [2.28, 5.69, 23.42], [2.25, 3.57, 23.43], [-1.82, 2.21, 7.48], [0.0, 6.36, 6.94], [0.0, 5.17, 8.81], [-1.82, 3.87, 8.88], [-1.82, 2.57, 10.71], [0.0, 6.44, 10.68], [0.0, 5.16, 12.51], [-1.82, 3.87, 12.51], [-1.82, 2.58, 14.33], [0.0, 6.44, 14.33], [0.0, 5.16, 16.15], [-1.82, 3.87, 16.15], [-1.82, 2.58, 17.97], [0.0, 6.44, 17.97], [0.01, 5.17, 19.81], [-1.82, 3.88, 19.75], [-1.94, 2.62, 21.54], [0.06, 6.33, 21.68], [0.14, 3.88, 23.8], [-2.04, 3.89, 23.4], [2.27, 3.68, 37.86], [2.73, 5.29, 36.87], [1.05, 4.53, 36.03], [-3.5, 9.69, 35.47], [-3.68, 7.88, 34.63], [1.59, 6.09, 33.78], [-4.79, 8.66, 33.22], [2.7, 5.3, 32.37], [1.06, 4.53, 31.54], [-3.5, 9.68, 30.95], [-3.68, 7.88, 30.12], [1.6, 6.07, 29.31], [-4.77, 8.64, 28.7], [2.7, 5.3, 27.89], [1.07, 4.55, 27.12], [-3.57, 9.7, 26.41], [-3.77, 7.89, 25.53], [1.72, 6.15, 24.73], [-1.38, 6.26, 37.86], [-0.92, 7.87, 36.87], [-2.59, 7.11, 36.03], [0.15, 7.11, 35.47], [-0.04, 5.31, 34.63], [-2.05, 8.66, 33.78], [-1.14, 6.08, 33.22], [-0.95, 7.88, 32.37], [-2.59, 7.1, 31.54], [0.14, 7.1, 30.95], [-0.04, 5.31, 30.12], [-2.04, 8.65, 29.28], [-1.14, 6.1, 28.69], [-0.97, 7.89, 27.82], [-2.64, 7.15, 27.0], [0.06, 7.2, 26.29], [0.04, 5.31, 25.7], [-2.01, 8.6, 24.77], [0.44, 1.11, 37.86], [0.9, 2.71, 36.87], [-0.77, 1.96, 36.03], [-5.32, 7.11, 35.47], [-5.51, 5.31, 34.63], [-0.23, 3.51, 33.78], [-6.61, 6.08, 33.22], [0.88, 2.73, 32.37], [-0.76, 1.95, 31.54], [-5.32, 7.1, 30.95], [-5.5, 5.3, 30.12], [-0.23, 3.5, 29.3], [-6.6, 6.07, 28.71], [0.86, 2.71, 27.89], [-0.86, 1.97, 27.16], [-5.36, 7.1, 26.45], [-5.52, 5.28, 25.7], [0.02, 3.29, 25.17], [-3.2, 3.68, 37.86], [-2.74, 5.29, 36.87], [-4.41, 4.53, 36.03], [-1.67, 4.53, 35.47], [-1.86, 2.73, 34.63], [-3.88, 6.09, 33.78], [-2.96, 3.51, 33.22], [-2.77, 5.3, 32.37], [-4.41, 4.53, 31.54], [-1.68, 4.53, 30.95], [-1.87, 2.73, 30.12], [-3.87, 6.08, 29.28], [-2.95, 3.51, 28.68], [-2.77, 5.34, 27.85], [-4.37, 4.51, 27.02], [-1.67, 4.6, 26.42], [-1.81, 2.78, 25.61], [-3.95, 6.06, 24.7]], "relaxed_positions_A": [[-1.82, 7.36, 7.48], [-3.64, 6.36, 6.94], [-3.64, 5.17, 8.81], [-5.47, 3.87, 8.88], [-1.82, 7.73, 10.71], [-3.64, 6.44, 10.68], [-3.65, 5.16, 12.51], [-5.47, 3.87, 12.51], [-1.82, 7.73, 14.33], [-3.65, 6.44, 14.33], [-3.65, 5.16, 16.15], [-5.47, 3.87, 16.15], [-1.82, 7.73, 17.97], [-3.65, 6.44, 17.97], [-3.64, 5.12, 19.73], [-5.48, 3.89, 19.79], [-1.74, 7.62, 21.53], [-3.6, 6.42, 21.49], [-3.67, 5.33, 23.42], [-5.51, 4.08, 23.05], [-5.47, 7.36, 7.48], [0.0, 1.21, 6.94], [0.0, 0.01, 8.81], [1.82, 3.87, 8.88], [-5.47, 7.73, 10.71], [0.0, 1.28, 10.68], [-7.29, 5.16, 12.51], [1.82, 3.87, 12.51], [1.82, 2.58, 14.33], [0.0, 1.29, 14.33], [0.0, 0.0, 16.15], [1.82, 3.87, 16.15], [-5.47, 7.73, 17.97], [0.0, 1.29, 17.97], [3.6, 5.18, 19.85], [1.81, 3.86, 19.81], [-5.39, 7.67, 21.59], [-0.1, 1.38, 21.7], [2.35, 5.71, 23.49], [2.26, 3.58, 23.47], [-1.82, 2.21, 7.48], [0.0, 6.36, 6.94], [0.0, 5.17, 8.81], [-1.82, 3.87, 8.88], [-1.82, 2.57, 10.71], [0.0, 6.44, 10.68], [0.0, 5.16, 12.51], [-1.82, 3.87, 12.51], [-1.82, 2.58, 14.33], [0.0, 6.44, 14.33], [0.0, 5.16, 16.15], [-1.82, 3.87, 16.15], [-1.82, 2.58, 17.97], [0.0, 6.44, 17.97], [-0.0, 5.17, 19.82], [-1.83, 3.88, 19.76], [-1.96, 2.59, 21.53], [0.02, 6.33, 21.68], [0.13, 3.96, 23.82], [-2.04, 3.86, 23.39], [2.28, 3.68, 37.86], [2.74, 5.29, 36.86], [1.07, 4.53, 36.03], [-3.48, 9.68, 35.46], [-3.67, 7.88, 34.62], [1.61, 6.08, 33.77], [-4.77, 8.66, 33.21], [2.71, 5.3, 32.36], [1.07, 4.52, 31.54], [-3.49, 9.68, 30.94], [-3.67, 7.87, 30.12], [1.6, 6.08, 29.3], [-4.77, 8.64, 28.71], [2.71, 5.29, 27.89], [1.08, 4.53, 27.13], [-3.54, 9.69, 26.43], [-3.77, 7.89, 25.54], [1.75, 6.17, 24.79], [-1.37, 6.26, 37.86], [-0.9, 7.86, 36.86], [-2.58, 7.11, 36.03], [0.16, 7.11, 35.46], [-0.03, 5.3, 34.62], [-2.04, 8.66, 33.77], [-1.13, 6.08, 33.21], [-0.93, 7.88, 32.36], [-2.57, 7.1, 31.54], [0.16, 7.1, 30.94], [-0.03, 5.31, 30.11], [-2.04, 8.66, 29.28], [-1.13, 6.1, 28.69], [-0.95, 7.9, 27.83], [-2.62, 7.14, 27.02], [0.07, 7.23, 26.29], [0.06, 5.36, 25.72], [-1.98, 8.57, 24.78], [0.46, 1.1, 37.86], [0.92, 2.71, 36.86], [-0.75, 1.95, 36.03], [-5.31, 7.11, 35.46], [-5.49, 5.3, 34.62], [-0.22, 3.51, 33.77], [-6.6, 6.08, 33.21], [0.89, 2.72, 32.36], [-0.75, 1.95, 31.54], [-5.31, 7.1, 30.94], [-5.49, 5.3, 30.12], [-0.22, 3.51, 29.29], [-6.59, 6.07, 28.72], [0.88, 2.7, 27.89], [-0.82, 1.96, 27.15], [-5.35, 7.09, 26.46], [-5.51, 5.28, 25.69], [0.04, 3.36, 25.18], [-3.19, 3.68, 37.86], [-2.73, 5.29, 36.86], [-4.4, 4.53, 36.03], [-1.66, 4.53, 35.46], [-1.85, 2.73, 34.62], [-3.86, 6.08, 33.77], [-2.95, 3.5, 33.21], [-2.76, 5.3, 32.36], [-4.4, 4.52, 31.54], [-1.66, 4.52, 30.94], [-1.86, 2.73, 30.11], [-3.87, 6.08, 29.28], [-2.96, 3.52, 28.68], [-2.76, 5.34, 27.85], [-4.39, 4.53, 27.04], [-1.64, 4.63, 26.44], [-1.79, 2.82, 25.64], [-3.92, 6.05, 24.73]], "largest_force_eV_per_A": 0.044}, "notes_on_the_results": {"warnings": ["The joined cell has rearranged, moving an atom of Be in BeSe by 1.4 Å, and another search could end elsewhere."]}, "run_times": ["structure search with the learned potential PET-MAD and D3 (132 atoms): 254 s on 16 vCPUs (Intel Xeon).", "r²SCAN+rVV10 potentials and edges of a bulk crystal in our DFT code (2 atoms): 5 s on 16 vCPUs (Intel Xeon).", "HSE06 band edges of a bulk crystal in our DFT code (2 atoms): 9 s on 16 vCPUs (AMD EPYC).", "r²SCAN+rVV10 relaxation of a slab in our DFT code, 3 runs (60 to 132 atoms): 63 to 467 s each on 16 vCPUs (Intel Xeon).", "r²SCAN+rVV10 single point of a slab in our DFT code, 3 runs (60 to 132 atoms): 54 to 319 s each on 16 vCPUs (AMD EPYC, Intel Xeon)."]}